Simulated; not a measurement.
{"material": "amorphous Mg₅₂Al₃₄Si₁₄ oxide", "family": "silicate, aluminate and oxynitride glasses", "design": {"Al": 34, "Mg": 52, "Sr": 0, "La": 0, "Y": 0, "Sc": 0, "Ta": 0, "Ti": 0, "nitrogen": 0}, "nominal_atomic_percent": {"Mg": 22.51, "Al": 14.72, "Si": 6.06, "O": 56.71}, "method": "One small cell of this glass, which a learned potential quenched from the melt. r²SCAN in the DFT code relaxed the atoms without spin, in a cell whose volume the potential had set, and HSE06 was run on the result. A gap lies between a cell's highest filled and lowest empty levels at Γ, so tail and defect states count. The formation energy is from the elements' crystals and O₂ and N₂ molecules, with no correction. The quench is many orders of magnitude faster than any real melt's, and the glass has no hydrogen or pores, so a deposited film may be denser or lighter. This composition may crystallise or unmix when it is really melted.", "check_against_measurements": "None of these values has been checked against measurements.", "atoms_in_the_cell": {"Al": 12, "Mg": 18, "O": 46, "Si": 5}, "shows_crystalline_order": false, "formation_energy_ev_per_atom": -2.947, "r2scan_gap_ev": 3.56, "hse06_gap_ev": 4.594, "relaxation": {"converged": true, "steps": 6, "energy_change_ev": -0.082, "largest_force_left_ev_per_angstrom": 0.029}, "structure_from_the_learned_potential": {"cubic_cell_side_angstrom": 9.867, "positions_angstrom": {"Al": [[6.6, 5.15, 6.8], [5.58, 2.115, 6.159], [0.278, 1.887, 4.687], [1.487, 9.174, 0.287], [9.395, 4.16, 6.541], [2.543, 5.04, 6.808], [5.922, 1.741, 3.123], [7.104, 2.16, 0.303], [6.009, 4.872, 0.992], [9.023, 4.351, 9.444], [2.469, 2.111, 6.699], [4.615, 0.546, 0.682]], "Mg": [[0.417, 9.207, 6.746], [8.876, 7.184, 8.18], [1.747, 6.615, 9.167], [7.061, 9.722, 8.037], [8.495, 3.722, 2.794], [4.417, 6.835, 6.444], [8.057, 9.078, 0.929], [7.781, 9.666, 5.315], [3.618, 9.529, 7.746], [4.956, 4.745, 4.175], [4.538, 3.078, 8.541], [3.731, 6.928, 1.735], [9.846, 1.477, 8.642], [1.477, 5.656, 4.323], [7.636, 6.146, 3.764], [3.141, 1.899, 3.55], [0.706, 9.243, 3.307], [0.406, 6.632, 1.569]], "O": [[2.57, 0.055, 3.705], [6.653, 4.824, 2.621], [5.271, 8.684, 8.414], [7.296, 7.899, 3.056], [4.485, 1.454, 2.187], [9.614, 3.401, 1.009], [5.796, 6.264, 7.881], [9.553, 5.552, 3.169], [1.333, 0.952, 7.311], [2.789, 3.536, 7.671], [8.282, 5.38, 7.156], [8.406, 8.639, 6.9], [4.482, 8.064, 3.315], [5.863, 9.248, 1.37], [9.008, 3.158, 5.11], [2.169, 7.661, 0.971], [2.085, 5.149, 0.589], [7.255, 3.995, 9.847], [6.284, 0.173, 3.905], [3.663, 5.122, 2.655], [3.195, 9.84, 9.722], [1.874, 7.557, 3.988], [9.704, 0.179, 4.93], [3.639, 8.563, 5.836], [8.121, 0.873, 9.489], [7.252, 2.174, 2.083], [6.25, 5.835, 5.227], [0.003, 8.735, 1.559], [4.511, 3.953, 0.523], [9.52, 3.311, 8.103], [7.442, 7.828, 9.396], [2.986, 6.418, 7.758], [3.462, 5.368, 5.338], [4.09, 1.431, 6.883], [0.922, 5.116, 6.133], [0.818, 8.439, 8.602], [5.388, 6.543, 0.573], [9.616, 5.975, 9.6], [6.821, 0.985, 6.475], [5.197, 2.673, 4.459], [5.818, 3.607, 7.079], [1.935, 2.426, 5.049], [5.556, 1.629, 9.504], [0.265, 1.775, 2.922], [2.302, 2.935, 1.914], [0.971, 1.123, 0.436]], "Si": [[5.914, 7.353, 9.083], [0.824, 2.294, 1.512], [3.145, 8.544, 4.3], [3.13, 4.271, 1.366], [5.963, 8.767, 2.933]]}}, "structure_relaxed_by_dft": {"cubic_cell_side_angstrom": 9.867, "positions_angstrom": {"Al": [[6.589, 5.15, 6.797], [5.566, 2.107, 6.151], [0.284, 1.892, 4.714], [1.481, 9.13, 0.295], [9.386, 4.173, 6.546], [2.538, 5.046, 6.798], [5.899, 1.725, 3.113], [7.104, 2.158, 0.314], [6.034, 4.874, 1.011], [9.059, 4.349, 9.484], [2.471, 2.104, 6.711], [4.626, 0.522, 0.661]], "Mg": [[0.373, 9.22, 6.782], [8.857, 7.168, 8.166], [1.742, 6.571, 9.156], [7.056, 9.74, 8.034], [8.519, 3.715, 2.829], [4.423, 6.8, 6.394], [8.055, 9.101, 0.914], [7.765, 9.662, 5.321], [3.635, 9.478, 7.729], [4.929, 4.762, 4.139], [4.548, 3.096, 8.539], [3.741, 6.961, 1.703], [0.016, 1.52, 8.687], [1.467, 5.694, 4.346], [7.612, 6.149, 3.806], [3.173, 1.913, 3.586], [0.704, 9.296, 3.323], [0.308, 6.702, 1.606]], "O": [[2.58, 0.076, 3.72], [6.649, 4.83, 2.651], [5.296, 8.693, 8.438], [7.287, 7.879, 3.071], [4.471, 1.413, 2.179], [9.637, 3.396, 1.042], [5.791, 6.265, 7.879], [9.529, 5.581, 3.199], [1.31, 0.963, 7.318], [2.809, 3.542, 7.645], [8.267, 5.399, 7.117], [8.378, 8.617, 6.885], [4.478, 8.08, 3.267], [5.922, 9.275, 1.368], [9.008, 3.176, 5.103], [2.106, 7.576, 0.98], [2.137, 4.997, 0.381], [7.283, 3.989, 0.005], [6.274, 0.168, 3.909], [3.636, 5.162, 2.585], [3.199, 9.761, 9.739], [1.869, 7.587, 3.991], [9.694, 0.188, 4.951], [3.703, 8.549, 5.802], [8.138, 0.886, 9.489], [7.237, 2.181, 2.1], [6.2, 5.847, 5.231], [9.85, 8.756, 1.584], [4.57, 3.919, 0.549], [9.529, 3.336, 8.117], [7.46, 7.823, 9.397], [2.967, 6.458, 7.707], [3.427, 5.353, 5.305], [4.086, 1.404, 6.883], [0.91, 5.133, 6.152], [0.787, 8.424, 8.614], [5.4, 6.541, 0.566], [9.604, 5.988, 9.627], [6.838, 1.013, 6.471], [5.161, 2.661, 4.443], [5.8, 3.608, 7.057], [1.936, 2.434, 5.065], [5.565, 1.611, 9.489], [0.27, 1.778, 2.943], [2.327, 2.95, 1.959], [1.016, 1.118, 0.468]], "Si": [[5.939, 7.35, 9.077], [0.857, 2.298, 1.537], [3.153, 8.554, 4.289], [3.145, 4.264, 1.312], [5.975, 8.769, 2.924]]}}, "run_times": ["a learned potential's quench at 7 K/ps in LAMMPS, 4 melts to a run, 4 runs (397 to 402 atoms): 4,636 to 4,714 s each on 4 vCPUs (AMD EPYC).", "a learned potential's quench of 6 small cells in LAMMPS (81 atoms): 244 s on 4 vCPUs (AMD EPYC).", "r²SCAN relaxation, 6 runs (81 to 83 atoms): 12 to 79 s each on 16 vCPUs (AMD EPYC).", "r²SCAN single point, 6 runs (81 to 83 atoms): 5 to 16 s each on 16 vCPUs (AMD EPYC, Intel Xeon).", "HSE06 single point, 6 runs (81 to 83 atoms): 14 to 31 s each on 16 vCPUs (AMD EPYC, Intel Xeon)."]}